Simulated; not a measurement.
{"material": "Pm-3m MgAu(100) on P2₁/m TiS₃(001)", "family": "metals on semiconductors and insulators", "design": {"substrate": "TiS3", "film": "MgAu", "fit": 1}, "method": "One abrupt interface between two stoichiometric slabs in vacuum, at 0 K, with the film strained to the substrate. Each crystal was relaxed beforehand in r²SCAN+rVV10 in VASP. The learned potential PET-MAD ranked its faces and endings, and with D3 chose the arrangement, and but for a ferromagnet set the film's thinning and inner displacements and each slab's far face, which DFT holds as they are. r²SCAN+rVV10 in our DFT code (PAW, 480 eV, dipole correction) relaxed up to 6 Å on each side of the interface, and the same atoms of each slab alone, for up to three pairs of endings. The values are those of the pair with the highest work of separation less what its two cuts cost in the potential. Band edges are those of the unstrained bulk crystals in HSE06, plus any spin–orbit shift from r²SCAN in VASP, lined up by the atoms' potentials in each slab's middle, and followed to the interface along any field there.", "check_against_measurements": {"summary": "The barriers were compared with published measurements on 249 pairs, whatever face was measured and with a pair's two barriers related by its measured gap, and were 0.45 eV off for electrons and 0.53 for holes (root mean square), with the largest misses on wide gaps. Their differences between two substrates under one metal beat predicting none, though for electrons only narrowly without the gaps of over 5 eV, but those between two metals on one substrate didn't: they were 0.44 eV off against 0.38, though 70% of those measured at 0.2 eV or more had the right sign. The works were compared with those of 62 pairs, mostly from liquid drops on ceramics or glass and then raised by 28% (the median by which the solid metals' calculated surface energies exceed their liquids' measured surface tensions), and were 0.76 J/m² too high on average, most of all on nitrides, SiC and diamond, and their differences were worse than predicting none (1.04 against 0.54 J/m²). The dipole is unchecked. Where two metals' barriers were calculated to differ by 0.65 eV or more, the measured difference was typically a third of that, so a ranking of metals is the calculation's, and may not hold in real contacts. The 25 electron barriers that were calculated at 0.6 eV or less, with 1.5 eV or more for holes, were 0.5 eV too low on average. About a fifth of the library was added after this comparison: most of its magnets, ordered alloys and semimetals, every crystal of over 24 atoms, and those with Pr, Nd or a noble gas. Eleven electron barriers with those metals, seven of them Cr's, were then 0.77 eV off, or 0.43 without Cr on BN, which was 2.2 eV too low. Three more were stopped unfinished.", "properties": {"electron barrier": {"bar": "missed, with an error in a change of substrate of 0.63 eV, against a bar of 0.40 and 1.31 for predicting no change", "least_change_taken_as_resolved": "0.65 eV"}, "hole barrier": {"bar": "missed, with an error in a change of substrate of 0.80 eV, against a bar of 0.40 and 1.71 for predicting no change", "least_change_taken_as_resolved": "0.8 eV"}}, "failed": {"a barrier's change between two metals on one substrate": "an error of 0.44 eV, against a bar of 0.40 and 0.38 for predicting no change", "work of separation": "an error in a change of 1.04 J/m², against a bar of 0.45 and 0.54 for predicting no change"}}, "known_limit": "Against measurements of liquid metals on crystals with a gap, this method's works of separation did worse than predicting no change. They are those of ideal, clean faces, and can be many times the measured ones, above all on diamond, SiC and nitrides. Where a line on other endings gives only their values, their warnings weren't printed. Such an ending may have a field, charge in its bands, next to no gap or rearranged atoms, as about half of those in a test of junctions did.", "warnings": ["Nothing tests whether the two crystals would react, or whether this interface could be grown. Other faces, endings or oxygen contents can give very different values."], "caution": "Some of these results are doubtful; see the notes after them.", "substrate": {"formula": "TiS3", "space_group": "P2_1/m", "lattice_lengths_A": [4.988, 3.403, 8.81], "face": "(001)", "cells_in_the_ending": 1, "outer_planes_before_relaxing": "S₂, Ti at 1.5 Å, S at 2.4 Å", "hse06_gap_eV": 1.09, "spin_orbit_coupling_included": false, "bare_ionisation_energy_eV": 5.85, "bare_electron_affinity_eV": 4.76}, "film": {"formula": "MgAu", "space_group": "Pm-3m", "lattice_lengths_A": [3.253, 3.253, 3.253], "face": "(100)", "cells_in_the_ending": 1, "outer_planes_before_relaxing": "Mg, Au at 1.6 Å", "bare_work_function_eV": 3.4}, "fit": "3 cells of MgAu(100) on 2 of TiS₃(001), with [010] along [010], in 33.9 Å² and 72 atoms; the film is strained by +4.6% and +2.2% in the plane and −4.6% along its normal", "values": {"electron_barrier_eV": 0.36, "hole_barrier_eV": 0.73, "work_of_separation_J_per_m2": 1.51, "shortest_distance_across_A": 2.42, "interface_dipole_eV": -1.72}, "standard_errors": {"electron_barrier_eV": 0.2, "hole_barrier_eV": 0.2}, "definitions": {"electron_barrier_eV": "The substrate's conduction edge less the Fermi level.", "hole_barrier_eV": "The Fermi level less the substrate's valence edge.", "work_of_separation_J_per_m2": "The energy to part the interface into two relaxed slabs, with the film still strained.", "shortest_distance_across_A": "The shortest distance between an atom of the substrate and one of the film.", "interface_dipole_eV": "How far joining raises the film's levels against the substrate's, from where a common vacuum level puts them.", "standard_errors": "Rough allowances for tied endings, a field in a slab or charge in r²SCAN's bands. They aren't statistical, and leave out the method's own error."}, "search": ["the learned potential PET-MAD, with D3's dispersion, relaxed 32 placings of 2 pairs of endings, and has a work of separation of 1.77 J/m² for this one", "TiS₃ ends, before relaxing and in one cell of its face, in S₂, Ti at 1.5 Å, S at 2.4 Å", "MgAu ends, before relaxing and in one cell of its face, in Mg, Au at 1.6 Å"], "other_endings": ["in the same DFT with MgAu ending in Au, Mg at 1.6 Å, which ranks 0.80 J/m² behind: electron barrier 0.20 eV, hole barrier 0.88 eV, dipole −0.14 eV and work of separation 0.72 J/m²"], "bonding": "shortest distance across 2.42 Å (Mg–S, the film's atom first); contacts within 1.17 times their covalent radii and 0.7 Å of both atoms' shortest: Mg–S 17.7 per nm² at 2.42–2.75 Å", "structure": {"cell_A": [[3.403, 0.0, 0.0], [0.0, 9.976, 0.0], [0.0, 0.0, 50.4]], "symbols": "S S Ti S S Ti S S S S Ti S S Ti S S S S Ti S S Ti S S S S Ti S S Ti S S S S Ti S S Ti S S S S Ti S S Ti S S Au Mg Au Mg Au Mg Au Mg Au Mg Au Mg Au Mg Au Mg Au Mg Au Mg Au Mg Au Mg", "substrate_atoms": 48, "positions_from_the_learned_potential_A": [[0.86, 4.88, 7.18], [0.84, 1.92, 7.19], [2.55, 0.9, 8.68], [2.55, 3.4, 9.58], [0.85, 0.9, 10.45], [0.85, 3.39, 11.34], [2.55, 2.37, 12.83], [2.55, 4.4, 12.86], [0.85, 1.03, 15.89], [0.85, 3.06, 15.92], [2.55, 2.03, 17.41], [2.55, 4.53, 18.31], [0.85, 2.03, 19.18], [0.85, 4.53, 20.08], [2.55, 3.51, 21.57], [2.55, 0.55, 21.6], [0.85, 2.17, 24.63], [0.85, 4.2, 24.66], [2.55, 3.17, 26.15], [2.56, 0.68, 27.09], [0.85, 3.17, 27.92], [0.85, 0.64, 28.89], [2.56, 4.56, 30.32], [2.56, 1.78, 30.33], [0.86, 9.86, 7.18], [0.84, 6.91, 7.19], [2.55, 5.89, 8.68], [2.55, 8.39, 9.58], [0.85, 5.89, 10.45], [0.85, 8.38, 11.34], [2.55, 7.36, 12.83], [2.55, 9.39, 12.86], [0.85, 6.02, 15.89], [0.85, 8.05, 15.92], [2.55, 7.02, 17.41], [2.55, 9.52, 18.31], [0.85, 7.02, 19.18], [0.85, 9.52, 20.08], [2.55, 8.49, 21.57], [2.55, 5.53, 21.6], [0.85, 7.16, 24.63], [0.85, 9.18, 24.66], [2.55, 8.16, 26.15], [2.56, 5.66, 27.09], [0.85, 8.15, 27.86], [0.85, 5.7, 28.89], [2.55, 9.28, 30.18], [2.56, 7.04, 30.19], [0.87, 8.15, 43.22], [2.57, 9.81, 41.87], [0.87, 8.15, 40.19], [2.58, 9.81, 38.67], [0.87, 8.15, 37.1], [2.57, 9.8, 35.56], [0.87, 8.16, 33.93], [2.58, 9.95, 32.51], [0.87, 4.82, 43.22], [2.57, 6.49, 41.87], [0.87, 4.83, 40.19], [2.58, 6.49, 38.67], [0.87, 4.85, 37.11], [2.57, 6.5, 35.55], [0.87, 4.78, 34.03], [2.58, 6.35, 32.51], [0.87, 1.5, 43.22], [2.57, 3.16, 41.87], [0.87, 1.5, 40.19], [2.58, 3.16, 38.67], [0.87, 1.48, 37.12], [2.57, 3.16, 35.61], [0.87, 1.55, 34.03], [2.58, 3.17, 32.45]], "relaxed_positions_A": [[0.86, 4.88, 7.18], [0.84, 1.92, 7.19], [2.55, 0.9, 8.68], [2.55, 3.4, 9.58], [0.85, 0.9, 10.45], [0.85, 3.39, 11.34], [2.55, 2.37, 12.83], [2.55, 4.4, 12.86], [0.85, 1.03, 15.89], [0.85, 3.06, 15.92], [2.55, 2.03, 17.41], [2.55, 4.53, 18.31], [0.85, 2.03, 19.18], [0.85, 4.53, 20.08], [2.55, 3.51, 21.57], [2.55, 0.55, 21.6], [0.85, 2.17, 24.63], [0.85, 4.2, 24.66], [2.55, 3.17, 26.15], [2.55, 0.68, 27.09], [0.85, 3.17, 27.92], [0.85, 0.63, 28.89], [2.56, 4.6, 30.35], [2.56, 1.74, 30.35], [0.86, 9.86, 7.18], [0.84, 6.91, 7.19], [2.55, 5.89, 8.68], [2.55, 8.39, 9.58], [0.85, 5.89, 10.45], [0.85, 8.38, 11.34], [2.55, 7.36, 12.83], [2.55, 9.39, 12.86], [0.85, 6.02, 15.89], [0.85, 8.05, 15.92], [2.55, 7.02, 17.41], [2.55, 9.52, 18.31], [0.85, 7.02, 19.18], [0.85, 9.52, 20.08], [2.55, 8.49, 21.57], [2.55, 5.53, 21.6], [0.85, 7.16, 24.63], [0.85, 9.18, 24.66], [2.55, 8.16, 26.15], [2.55, 5.67, 27.09], [0.85, 8.16, 27.86], [0.85, 5.71, 28.89], [2.55, 9.26, 30.16], [2.55, 7.06, 30.16], [0.87, 8.15, 43.21], [2.57, 9.82, 41.86], [0.87, 8.16, 40.18], [2.57, 9.82, 38.66], [0.87, 8.16, 37.08], [2.57, 9.8, 35.52], [0.87, 8.16, 33.93], [2.57, 9.97, 32.47], [0.87, 4.83, 43.21], [2.57, 6.49, 41.86], [0.87, 4.83, 40.18], [2.57, 6.49, 38.66], [0.87, 4.85, 37.09], [2.57, 6.51, 35.52], [0.87, 4.77, 34.04], [2.57, 6.34, 32.47], [0.87, 1.5, 43.21], [2.57, 3.17, 41.86], [0.87, 1.51, 40.18], [2.57, 3.17, 38.66], [0.87, 1.48, 37.09], [2.57, 3.17, 35.58], [0.87, 1.56, 34.04], [2.57, 3.17, 32.41]], "largest_force_eV_per_A": 0.028}, "notes_on_the_results": {"warnings": ["The Fermi level has reached r²SCAN's own conduction band, whose carriers hold it back, so the barriers are less sure. The edges are read just behind the relaxed atoms."]}, "run_times": ["structure search with the learned potential PET-MAD and D3 (72 atoms): 145 s on 16 vCPUs (AMD EPYC).", "r²SCAN+rVV10 potentials and edges of a bulk crystal in our DFT code (8 atoms): 4 s on 16 vCPUs (AMD EPYC).", "HSE06 band edges of a bulk crystal in our DFT code (8 atoms): 6 s on 16 vCPUs (AMD EPYC).", "r²SCAN+rVV10 relaxation of a slab in our DFT code, 5 runs (24 to 72 atoms): 25 to 174 s each on 16 vCPUs (AMD EPYC, Intel Xeon).", "r²SCAN+rVV10 single point of a slab in our DFT code, 5 runs (24 to 72 atoms): 18 to 239 s each on 16 vCPUs (AMD EPYC)."]}